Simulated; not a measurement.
{"material": "F-43m AlP(100) on Pnma TaVO₅(100)", "family": "junctions of semiconductors and insulators", "design": {"substrate": "TaVO5", "film": "AlP", "fit": 1}, "method": "One abrupt interface between two stoichiometric slabs in vacuum, at 0 K, with the film strained to the substrate. Indices are on the axes of each space group's standard setting. Each crystal was relaxed beforehand in r²SCAN+rVV10 in VASP. The learned potential PET-MAD ranked its faces and endings, and with D3 chose the arrangement, and but for magnetic metals and some other magnets set the film's thinning and inner displacements and each slab's far face, which DFT holds as they are. r²SCAN+rVV10 in our DFT code (PAW, 480 eV, dipole correction) relaxed up to 6 Å on each side of the interface, and the same atoms of each slab alone, for up to three pairs of endings. The values are those of the pair with the highest work of separation less the cost of its two cuts, which is the potential's less what the bare slabs gain in DFT. That pair's bare film is then compared, by its shape, with a table, made once beforehand, of the substrates that this library's calculations relaxed for the same cut of its face. Here the most like of them lies clearly above the lowest in a cell that tiles this one, of those with no more paired anions. So the film is also started from that lowest slab, strained to fit, and relaxed and run in the same way as the search's. It ends 0.38 J/m² lower, so the work of separation, the film's bare levels and the dipole are that film's. The field that carries the film's band edges to the interface in the joined cell is still fitted with the search's own film. Band edges are those of the unstrained bulk crystals in HSE06, plus any spin–orbit shift, lined up by the atoms' potentials in each slab's middle, and followed to the interface along any field there. The spin–orbit shifts of TaVO₅ are from r²SCAN in VASP.", "check_against_measurements": {"summary": "The valence offsets were compared with published measurements on 103 pairs, whatever face was measured, and the conduction offsets on 40, many of them derived from measured gaps. They were 0.91 and 0.93 eV off (root mean square). Half of the valence offsets were within 0.38 eV, but 19 missed by over 1 eV, and the worst by 3.9 eV. Sorted afterwards, those with a face that is said to be made neutral by a partly filled plane, or with a warning of a field, did no better than predicting no change, and those with a gap of over 6 eV were about 1.2 eV off. The work and the dipole are unchecked. About a fifth of the library was added after this comparison: most of its magnets, ordered alloys and semimetals, every crystal of over 24 atoms, and those with Pr, Nd or a noble gas.", "properties": {"valence offset": {"bar": "missed, with a mean error in a change of 0.92 eV, against a bar of 0.35 and 1.76 for predicting no change", "least_change_taken_as_resolved": "0.95 eV"}, "conduction offset": {"bar": "missed, with a mean error in a change of 0.70 eV, against a bar of 0.35 and 1.42 for predicting no change", "least_change_taken_as_resolved": "0.95 eV"}}}, "known_limit": "Our DFT code often warns that a k-mesh, which is shifted off Γ, lacks the crystal's symmetry. For 107 bulk crystals with that warning, the HSE06 gaps were within 0.1 eV of VASP's. Its effect on the slabs is untested.", "warnings": ["Only those faces of TaVO₅ that have small cells were tried, so it may have one of lower energy.", "Nothing tests how far the two crystals would react in time, or whether this interface could be grown. Other faces, endings or oxygen contents can give very different values."], "caution": "Some of these results are doubtful; see the notes after them.", "substrate": {"formula": "TaVO5", "space_group": "Pnma", "lattice_lengths_A": [11.886, 5.54, 6.951], "face": "(100)", "cells_in_the_ending": 1, "outer_planes_before_relaxing": "O, V at 1.7 Å, O₂ at 2.1 Å, TaO at 2.7 Å", "on_the_relaxed_bare_face": "each element's outermost atom lies at a depth of 0.0 Å for O, 1.5 Å for V and 2.8 Å for Ta", "hse06_gap_eV": 3.5, "r2scan_rvv10_gap_without_spin_orbit_coupling_eV": 2.52, "spin_orbit_coupling_included": true, "bare_ionisation_energy_eV": 9.42, "bare_electron_affinity_eV": 5.92}, "film": {"formula": "AlP", "space_group": "F-43m", "lattice_lengths_A": [5.464, 5.464, 5.464], "face": "(100)", "cells_in_the_ending": 2, "outer_planes_before_relaxing": "P, Al₂ at 1.4 Å, P₂ at 2.7 Å", "on_the_relaxed_bare_face": "each element's outermost atom lies at a depth of 0.0 Å for P and 1.3 Å for Al", "note": "The lattice lengths are the unstrained crystal's, and the bare levels the strained film's.", "hse06_gap_eV": 2.27, "r2scan_rvv10_gap_without_spin_orbit_coupling_eV": 1.86, "spin_orbit_coupling_included": false, "bare_ionisation_energy_eV": null, "bare_electron_affinity_eV": null}, "fit": "8 cells of AlP(100) on 3 of TaVO₅(100), with [010] along [010], in 115.5 Å² and 280 atoms; the film is strained by +1.4% and −4.6% in the plane and +1.7% along its normal", "values": {"valence_offset_eV": 2.28, "conduction_offset_eV": 1.05, "work_of_separation_J_per_m2": 0.99, "shortest_distance_across_A": 1.77, "interface_dipole_eV": null, "alignment": "staggered (type II), with the lower conduction edge in TaVO₅ and the higher valence edge in AlP"}, "standard_errors": {}, "definitions": {"valence_offset_eV": "The film's valence edge less the substrate's.", "conduction_offset_eV": "The film's conduction edge less the substrate's.", "work_of_separation_J_per_m2": "The energy to part the interface into two relaxed slabs, with the film still strained.", "shortest_distance_across_A": "The shortest distance between an atom of the substrate and one of the film.", "interface_dipole_eV": "How far joining raises the film's levels against the substrate's, from where a common vacuum level puts them."}, "search": ["the learned potential PET-MAD, with D3's dispersion, relaxed 32 placings of 2 pairs of endings, and has a work of separation of 1.26 J/m² for this one, against its own bare slabs", "TaVO₅ ends, before relaxing and in one cell of its face, in O, V at 1.7 Å, O₂ at 2.1 Å, TaO at 2.7 Å", "AlP(100) is made neutral by a partly filled outer plane, and ends, before relaxing and in 2 cells of its face, in P, Al₂ at 1.4 Å, P₂ at 2.7 Å"], "other_endings": null, "bonding": "shortest distance across 1.77 Å (Al–O, the film's atom first); contacts within 1.17 times their covalent radii and 0.7 Å of both atoms' shortest: Al–O 5.2 per nm² at 1.77–2.00 Å, P–Ta 2.6 per nm² at 2.46–2.78 Å", "structure": {"cell_A": [[5.54, 0.0, 0.0], [0.0, 20.853, 0.0], [0.0, 0.0, 57.6]], "symbols": "O V O O O Ta O O Ta O O O V O O V O O O Ta O O Ta O O O V O O V O O O Ta O O Ta O O O V O O V O O O Ta O O Ta O O O V O O V O O O Ta O O Ta O O O V O O V O O O Ta O O Ta O O O V O O V O O O Ta O O Ta O O O V O O V O O O Ta O O Ta O O O V O O V O O O Ta O O Ta O O O V O O V O O O Ta O O Ta O O O V O O V O O O Ta O O Ta O O O V O O V O O O Ta O O Ta O O O V O P Al Al P P Al Al P P Al Al P P Al Al P P Al Al P P Al Al P P Al Al P P Al Al P P Al Al P P Al Al P P Al Al P P Al Al P P Al Al P P Al Al P P Al Al P P Al Al P P Al Al P P Al Al P P Al Al P P Al Al P P Al Al P P Al Al P P Al Al P P Al Al P P Al Al P P Al Al P P Al Al P P Al Al P", "substrate_atoms": 168, "positions_from_the_learned_potential_A": [[4.16, 6.66, 6.94], [4.14, 0.3, 8.4], [0.03, 1.33, 8.62], [2.7, 1.31, 8.6], [4.15, 5.91, 9.57], [1.38, 2.15, 9.7], [0.05, 3.51, 10.13], [2.74, 3.49, 10.11], [4.15, 4.49, 10.86], [1.39, 1.11, 11.21], [5.53, 5.71, 11.87], [2.74, 5.68, 11.86], [1.38, 6.56, 12.17], [4.15, 3.55, 12.64], [1.38, 0.18, 13.77], [4.15, 3.28, 14.35], [0.01, 2.4, 14.74], [2.76, 2.4, 14.74], [4.15, 4.74, 15.24], [1.38, 1.1, 15.5], [0.0, 0.0, 16.19], [2.77, 0.0, 16.19], [4.15, 5.85, 16.88], [1.38, 2.21, 17.14], [5.53, 4.56, 17.64], [2.78, 4.56, 17.64], [1.38, 3.67, 18.03], [4.15, 6.77, 18.61], [1.38, 3.3, 19.71], [4.15, 0.19, 20.3], [0.01, 1.08, 20.68], [2.76, 1.08, 20.68], [4.15, 5.68, 21.18], [1.38, 2.38, 21.44], [0.0, 3.48, 22.13], [2.77, 3.48, 22.13], [4.15, 4.57, 22.83], [1.38, 1.27, 23.09], [5.53, 5.87, 23.58], [2.78, 5.87, 23.58], [1.38, 6.76, 23.97], [4.15, 3.65, 24.56], [1.39, 0.18, 25.71], [4.11, 3.32, 26.24], [5.47, 2.4, 26.66], [2.75, 2.38, 26.6], [3.98, 4.82, 27.16], [1.38, 1.09, 27.4], [0.02, 20.82, 28.16], [2.8, 0.09, 28.29], [4.01, 6.07, 28.65], [1.29, 2.46, 28.9], [5.28, 4.71, 29.52], [2.5, 4.98, 29.56], [1.19, 3.91, 29.78], [1.05, 3.64, 31.56], [4.16, 13.61, 6.94], [4.14, 7.25, 8.4], [0.03, 8.28, 8.62], [2.7, 8.26, 8.6], [4.15, 12.87, 9.57], [1.38, 9.1, 9.7], [0.05, 10.46, 10.13], [2.74, 10.44, 10.11], [4.15, 11.44, 10.86], [1.39, 8.06, 11.21], [5.53, 12.66, 11.87], [2.74, 12.63, 11.86], [1.38, 13.51, 12.17], [4.15, 10.5, 12.64], [1.38, 7.13, 13.77], [4.15, 10.23, 14.35], [0.01, 9.35, 14.74], [2.76, 9.35, 14.74], [4.15, 11.7, 15.24], [1.38, 8.05, 15.5], [0.0, 6.95, 16.19], [2.77, 6.95, 16.19], [4.15, 12.8, 16.88], [1.38, 9.16, 17.14], [5.53, 11.51, 17.64], [2.78, 11.51, 17.64], [1.38, 10.62, 18.03], [4.15, 13.72, 18.61], [1.38, 10.25, 19.71], [4.15, 7.15, 20.3], [0.01, 8.03, 20.68], [2.76, 8.03, 20.68], [4.15, 12.63, 21.18], [1.38, 9.33, 21.44], [0.0, 10.43, 22.13], [2.77, 10.43, 22.13], [4.15, 11.53, 22.83], [1.38, 8.22, 23.09], [5.53, 12.82, 23.58], [2.78, 12.82, 23.58], [1.38, 13.71, 23.97], [4.15, 10.6, 24.56], [1.4, 7.13, 25.67], [4.0, 10.25, 26.23], [5.14, 9.03, 26.48], [2.43, 9.63, 26.52], [4.36, 11.5, 27.34], [1.23, 8.2, 27.25], [0.03, 6.95, 28.11], [2.77, 7.3, 27.99], [4.05, 12.94, 28.77], [0.98, 9.5, 28.79], [5.4, 11.82, 30.3], [2.52, 11.72, 29.24], [1.26, 10.79, 29.85], [1.79, 10.23, 31.34], [4.16, 20.57, 6.94], [4.14, 14.2, 8.4], [0.03, 15.23, 8.62], [2.7, 15.21, 8.6], [4.15, 19.82, 9.57], [1.38, 16.05, 9.7], [0.05, 17.42, 10.13], [2.74, 17.4, 10.11], [4.15, 18.39, 10.86], [1.39, 15.01, 11.21], [5.53, 19.61, 11.87], [2.74, 19.58, 11.86], [1.38, 20.47, 12.17], [4.15, 17.45, 12.64], [1.38, 14.08, 13.77], [4.15, 17.18, 14.35], [0.01, 16.3, 14.74], [2.76, 16.3, 14.74], [4.15, 18.65, 15.24], [1.38, 15.0, 15.5], [0.0, 13.9, 16.19], [2.77, 13.9, 16.19], [4.15, 19.75, 16.88], [1.38, 16.11, 17.14], [5.53, 18.46, 17.64], [2.78, 18.46, 17.64], [1.38, 17.57, 18.03], [4.15, 20.68, 18.61], [1.38, 17.2, 19.71], [4.15, 14.1, 20.3], [0.01, 14.98, 20.68], [2.76, 14.98, 20.68], [4.15, 19.58, 21.18], [1.38, 16.28, 21.44], [0.0, 17.38, 22.13], [2.77, 17.38, 22.13], [4.15, 18.48, 22.83], [1.38, 15.17, 23.09], [5.53, 19.77, 23.58], [2.78, 19.77, 23.58], [1.38, 20.66, 23.97], [4.15, 17.56, 24.56], [1.33, 13.97, 25.67], [4.03, 17.14, 26.2], [5.34, 16.13, 26.73], [2.57, 16.36, 26.43], [4.01, 18.63, 27.07], [1.28, 14.94, 27.29], [0.18, 13.71, 28.18], [2.97, 14.02, 27.78], [4.15, 19.67, 28.71], [1.67, 15.94, 28.96], [5.53, 18.02, 29.06], [2.64, 18.43, 29.43], [1.37, 17.39, 29.74], [1.32, 16.75, 31.54], [4.15, 11.07, 50.66], [3.14, 15.26, 48.96], [5.22, 12.0, 48.95], [1.41, 11.02, 47.69], [4.18, 13.63, 47.62], [0.05, 9.71, 46.25], [2.77, 12.34, 46.25], [4.18, 11.02, 44.88], [1.41, 13.63, 44.85], [2.8, 9.72, 43.48], [0.03, 12.32, 43.48], [1.41, 11.02, 42.09], [4.18, 13.63, 42.09], [0.03, 14.93, 40.7], [2.8, 12.32, 40.7], [4.18, 11.02, 39.31], [1.41, 13.63, 39.31], [2.8, 9.72, 37.92], [0.03, 12.32, 37.92], [1.43, 11.05, 36.46], [4.14, 13.61, 36.45], [0.03, 9.76, 35.04], [2.74, 12.35, 34.9], [4.16, 10.96, 33.5], [1.26, 13.69, 33.47], [2.44, 15.4, 32.23], [5.11, 12.62, 31.96], [3.9, 14.26, 30.86], [4.15, 5.85, 50.66], [3.14, 10.05, 48.96], [5.22, 6.79, 48.95], [1.41, 5.81, 47.69], [4.18, 8.42, 47.62], [0.05, 4.5, 46.25], [2.77, 7.12, 46.25], [4.18, 5.81, 44.88], [1.41, 8.42, 44.85], [2.8, 4.5, 43.48], [0.03, 7.11, 43.48], [1.41, 5.81, 42.09], [4.18, 8.41, 42.09], [0.03, 9.72, 40.7], [2.8, 7.11, 40.7], [4.18, 5.81, 39.31], [1.41, 8.41, 39.31], [2.8, 4.5, 37.92], [0.03, 7.11, 37.92], [1.4, 5.81, 36.58], [4.19, 8.4, 36.46], [5.51, 4.52, 35.25], [2.81, 6.97, 35.12], [4.07, 5.51, 33.66], [1.43, 8.27, 33.75], [2.98, 9.26, 32.22], [5.28, 7.16, 32.57], [4.21, 7.91, 30.76], [4.15, 0.64, 50.66], [3.14, 4.83, 48.96], [5.22, 1.58, 48.95], [1.41, 0.6, 47.69], [4.18, 3.21, 47.62], [0.05, 20.14, 46.25], [2.77, 1.91, 46.25], [4.18, 0.6, 44.88], [1.41, 3.2, 44.85], [2.8, 20.14, 43.48], [0.03, 1.9, 43.48], [1.41, 0.59, 42.09], [4.18, 3.2, 42.09], [0.03, 4.5, 40.7], [2.8, 1.9, 40.7], [4.18, 0.59, 39.31], [1.41, 3.2, 39.31], [2.8, 20.14, 37.92], [0.03, 1.9, 37.92], [1.42, 0.56, 36.68], [4.2, 3.23, 36.66], [0.15, 20.12, 35.24], [2.88, 1.8, 35.42], [4.42, 0.76, 34.11], [1.43, 3.09, 34.22], [2.7, 3.74, 32.46], [5.49, 2.38, 32.55], [3.66, 2.06, 31.19], [4.15, 16.28, 50.66], [3.14, 20.47, 48.96], [5.22, 17.22, 48.95], [1.41, 16.24, 47.69], [4.18, 18.85, 47.62], [0.05, 14.93, 46.25], [2.77, 17.55, 46.25], [4.18, 16.24, 44.88], [1.41, 18.84, 44.85], [2.8, 14.93, 43.48], [0.03, 17.54, 43.48], [1.41, 16.23, 42.09], [4.18, 18.84, 42.09], [0.03, 20.14, 40.7], [2.8, 17.54, 40.7], [4.18, 16.23, 39.31], [1.41, 18.84, 39.31], [2.8, 14.93, 37.92], [0.03, 17.54, 37.92], [1.4, 16.25, 36.46], [4.21, 18.85, 36.58], [5.49, 14.96, 35.01], [2.81, 17.66, 35.12], [4.14, 16.41, 33.67], [1.61, 19.14, 33.72], [3.18, 20.69, 32.43], [0.1, 17.82, 32.45], [4.76, 19.62, 31.15]], "relaxed_positions_A": [[4.16, 6.66, 6.94], [4.14, 0.3, 8.4], [0.03, 1.33, 8.62], [2.7, 1.31, 8.6], [4.15, 5.91, 9.57], [1.38, 2.15, 9.7], [0.05, 3.51, 10.13], [2.74, 3.49, 10.11], [4.15, 4.49, 10.86], [1.39, 1.11, 11.21], [5.53, 5.71, 11.87], [2.74, 5.68, 11.86], [1.38, 6.56, 12.17], [4.15, 3.55, 12.64], [1.38, 0.18, 13.77], [4.15, 3.28, 14.35], [0.01, 2.4, 14.74], [2.76, 2.4, 14.74], [4.15, 4.74, 15.24], [1.38, 1.1, 15.5], [0.0, 0.0, 16.19], [2.77, 0.0, 16.19], [4.15, 5.85, 16.88], [1.38, 2.21, 17.14], [5.53, 4.56, 17.64], [2.78, 4.56, 17.64], [1.38, 3.67, 18.03], [4.15, 6.77, 18.61], [1.38, 3.3, 19.71], [4.15, 0.19, 20.3], [0.01, 1.08, 20.68], [2.76, 1.08, 20.68], [4.15, 5.68, 21.18], [1.38, 2.38, 21.44], [0.0, 3.48, 22.13], [2.77, 3.48, 22.13], [4.15, 4.57, 22.83], [1.38, 1.27, 23.09], [5.53, 5.87, 23.58], [2.78, 5.87, 23.58], [1.38, 6.76, 23.97], [4.15, 3.65, 24.56], [1.39, 0.18, 25.68], [4.11, 3.29, 26.25], [5.48, 2.39, 26.63], [2.75, 2.36, 26.59], [3.98, 4.79, 27.16], [1.36, 1.08, 27.43], [0.0, 20.81, 28.13], [2.77, 0.08, 28.29], [4.01, 6.05, 28.65], [1.25, 2.44, 28.89], [5.22, 4.7, 29.56], [2.44, 4.99, 29.49], [1.16, 3.91, 29.77], [1.07, 3.66, 31.53], [4.16, 13.61, 6.94], [4.14, 7.25, 8.4], [0.03, 8.28, 8.62], [2.7, 8.26, 8.6], [4.15, 12.87, 9.57], [1.38, 9.1, 9.7], [0.05, 10.46, 10.13], [2.74, 10.44, 10.11], [4.15, 11.44, 10.86], [1.39, 8.06, 11.21], [5.53, 12.66, 11.87], [2.74, 12.63, 11.86], [1.38, 13.51, 12.17], [4.15, 10.5, 12.64], [1.38, 7.13, 13.77], [4.15, 10.23, 14.35], [0.01, 9.35, 14.74], [2.76, 9.35, 14.74], [4.15, 11.7, 15.24], [1.38, 8.05, 15.5], [0.0, 6.95, 16.19], [2.77, 6.95, 16.19], [4.15, 12.8, 16.88], [1.38, 9.16, 17.14], [5.53, 11.51, 17.64], [2.78, 11.51, 17.64], [1.38, 10.62, 18.03], [4.15, 13.72, 18.61], [1.38, 10.25, 19.71], [4.15, 7.15, 20.3], [0.01, 8.03, 20.68], [2.76, 8.03, 20.68], [4.15, 12.63, 21.18], [1.38, 9.33, 21.44], [0.0, 10.43, 22.13], [2.77, 10.43, 22.13], [4.15, 11.53, 22.83], [1.38, 8.22, 23.09], [5.53, 12.82, 23.58], [2.78, 12.82, 23.58], [1.38, 13.71, 23.97], [4.15, 10.6, 24.56], [1.4, 7.13, 25.65], [4.0, 10.21, 26.23], [5.13, 8.98, 26.46], [2.42, 9.62, 26.49], [4.38, 11.46, 27.34], [1.23, 8.18, 27.29], [0.06, 6.89, 28.09], [2.81, 7.31, 27.97], [4.06, 12.92, 28.74], [0.97, 9.45, 28.78], [5.39, 11.82, 30.26], [2.5, 11.7, 29.2], [1.24, 10.78, 29.83], [1.78, 10.25, 31.32], [4.16, 20.57, 6.94], [4.14, 14.2, 8.4], [0.03, 15.23, 8.62], [2.7, 15.21, 8.6], [4.15, 19.82, 9.57], [1.38, 16.05, 9.7], [0.05, 17.42, 10.13], [2.74, 17.4, 10.11], [4.15, 18.39, 10.86], [1.39, 15.01, 11.21], [5.53, 19.61, 11.87], [2.74, 19.58, 11.86], [1.38, 20.47, 12.17], [4.15, 17.45, 12.64], [1.38, 14.08, 13.77], [4.15, 17.18, 14.35], [0.01, 16.3, 14.74], [2.76, 16.3, 14.74], [4.15, 18.65, 15.24], [1.38, 15.0, 15.5], [0.0, 13.9, 16.19], [2.77, 13.9, 16.19], [4.15, 19.75, 16.88], [1.38, 16.11, 17.14], [5.53, 18.46, 17.64], [2.78, 18.46, 17.64], [1.38, 17.57, 18.03], [4.15, 20.68, 18.61], [1.38, 17.2, 19.71], [4.15, 14.1, 20.3], [0.01, 14.98, 20.68], [2.76, 14.98, 20.68], [4.15, 19.58, 21.18], [1.38, 16.28, 21.44], [0.0, 17.38, 22.13], [2.77, 17.38, 22.13], [4.15, 18.48, 22.83], [1.38, 15.17, 23.09], [5.53, 19.77, 23.58], [2.78, 19.77, 23.58], [1.38, 20.66, 23.97], [4.15, 17.56, 24.56], [1.34, 13.99, 25.65], [4.04, 17.14, 26.21], [5.36, 16.13, 26.72], [2.58, 16.36, 26.45], [4.01, 18.63, 27.06], [1.29, 14.94, 27.31], [0.2, 13.69, 28.15], [2.99, 14.0, 27.75], [4.13, 19.65, 28.73], [1.65, 15.89, 28.98], [5.49, 17.99, 29.04], [2.61, 18.41, 29.41], [1.33, 17.38, 29.72], [1.32, 16.76, 31.53], [4.16, 11.06, 50.65], [3.16, 15.25, 48.94], [5.23, 11.99, 48.94], [1.42, 11.01, 47.67], [4.19, 13.62, 47.6], [0.07, 9.7, 46.23], [2.78, 12.33, 46.24], [4.19, 11.01, 44.87], [1.42, 13.62, 44.84], [2.81, 9.71, 43.47], [0.04, 12.31, 43.47], [1.42, 11.01, 42.08], [4.19, 13.62, 42.08], [0.04, 14.92, 40.69], [2.81, 12.31, 40.69], [4.19, 11.01, 39.3], [1.42, 13.62, 39.3], [2.81, 9.71, 37.91], [0.04, 12.31, 37.91], [1.43, 11.03, 36.44], [4.14, 13.59, 36.43], [0.04, 9.73, 35.02], [2.74, 12.33, 34.89], [4.17, 10.95, 33.48], [1.26, 13.68, 33.44], [2.43, 15.42, 32.22], [5.12, 12.6, 31.95], [3.85, 14.21, 30.82], [4.16, 5.84, 50.65], [3.16, 10.04, 48.94], [5.23, 6.78, 48.94], [1.42, 5.8, 47.67], [4.19, 8.41, 47.6], [0.07, 4.49, 46.23], [2.78, 7.11, 46.24], [4.19, 5.8, 44.87], [1.42, 8.41, 44.84], [2.81, 4.49, 43.47], [0.04, 7.1, 43.47], [1.42, 5.8, 42.08], [4.19, 8.4, 42.08], [0.04, 9.71, 40.69], [2.81, 7.1, 40.69], [4.19, 5.8, 39.3], [1.42, 8.4, 39.3], [2.81, 4.49, 37.91], [0.04, 7.1, 37.91], [1.42, 5.8, 36.55], [4.19, 8.39, 36.44], [5.53, 4.5, 35.22], [2.82, 6.96, 35.1], [4.08, 5.49, 33.62], [1.42, 8.24, 33.71], [2.96, 9.27, 32.2], [5.3, 7.11, 32.5], [4.19, 7.89, 30.72], [4.16, 0.63, 50.65], [3.16, 4.82, 48.94], [5.23, 1.57, 48.94], [1.42, 0.59, 47.67], [4.19, 3.2, 47.6], [0.07, 20.13, 46.23], [2.78, 1.9, 46.24], [4.19, 0.59, 44.87], [1.42, 3.19, 44.84], [2.81, 20.13, 43.47], [0.04, 1.89, 43.47], [1.42, 0.58, 42.08], [4.19, 3.19, 42.08], [0.04, 4.49, 40.69], [2.81, 1.89, 40.69], [4.19, 0.58, 39.3], [1.42, 3.19, 39.3], [2.81, 20.13, 37.91], [0.04, 1.89, 37.91], [1.42, 0.54, 36.66], [4.21, 3.23, 36.64], [0.16, 20.1, 35.22], [2.9, 1.78, 35.41], [4.45, 0.77, 34.08], [1.46, 3.06, 34.19], [2.72, 3.75, 32.42], [5.49, 2.35, 32.55], [3.69, 2.09, 31.12], [4.16, 16.27, 50.65], [3.16, 20.46, 48.94], [5.23, 17.21, 48.94], [1.42, 16.23, 47.67], [4.19, 18.84, 47.6], [0.07, 14.92, 46.23], [2.78, 17.54, 46.24], [4.19, 16.23, 44.87], [1.42, 18.83, 44.84], [2.81, 14.92, 43.47], [0.04, 17.53, 43.47], [1.42, 16.22, 42.08], [4.19, 18.83, 42.08], [0.04, 20.13, 40.69], [2.81, 17.53, 40.69], [4.19, 16.22, 39.3], [1.42, 18.83, 39.3], [2.81, 14.92, 37.91], [0.04, 17.53, 37.91], [1.41, 16.24, 36.44], [4.22, 18.84, 36.55], [5.49, 14.95, 35.01], [2.81, 17.67, 35.09], [4.14, 16.39, 33.64], [1.64, 19.17, 33.67], [3.2, 20.79, 32.37], [0.12, 17.83, 32.46], [4.75, 19.58, 31.14]], "largest_force_eV_per_A": 0.037}, "notes_on_the_results": {"warnings": ["The slab of AlP carries a field, by which its levels are put 0.24 eV higher at the interface than in its middle. The values are less sure for that.", "Alone, the slab of AlP has states deep in its gap, as a face that isn't fully reconstructed does. Its bare levels, the dipole and the work may therefore be far from a real surface's, and so may the line-up where the crystals hardly bond.", "The joined cell has rearranged, moving an atom of P in AlP by 1.2 Å, and another search could end elsewhere.", "Alone, the slab of AlP has rearranged, moving an atom of P by 4.0 Å. Its bare levels are that slab's, and the work is measured against it.", "The joined cell is the search's own, and wasn't started again from the lower bare film, so it may not be the lowest. A lower one would have a higher work, and could have another line-up and dipole.", "The comparison with measurements had each search's own bare slabs and joined cell, so it doesn't test a work that is found this way."], "why_null": "Values of bare_ionisation_energy_eV, bare_electron_affinity_eV, interface_dipole_eV and other_endings that aren't known to be sound are left out."}, "run_times": ["structure search with the learned potential PET-MAD and D3 (280 atoms): 726 s on 16 vCPUs (AMD EPYC).", "r²SCAN+rVV10 potentials and edges of a bulk crystal in our DFT code, 2 runs (2 to 28 atoms): 12 s each on 16 vCPUs (AMD EPYC, Intel Xeon).", "HSE06 band edges of a bulk crystal in our DFT code (28 atoms): 8 s on 60 vCPUs (AMD EPYC).", "HSE06 band edges of a bulk crystal in our DFT code (2 atoms): 4 s on 16 vCPUs (AMD EPYC).", "r²SCAN+rVV10 relaxation of a slab in our DFT code, 2 runs (280 atoms): 924 to 941 s each on 60 vCPUs (Intel Xeon).", "r²SCAN+rVV10 single point of a slab in our DFT code, 2 runs (280 atoms): 172 to 174 s each on 60 vCPUs (AMD EPYC).", "r²SCAN+rVV10 relaxation of a slab in our DFT code, 3 runs (112 to 168 atoms): 84 to 519 s each on 16 vCPUs (AMD EPYC, Intel Xeon).", "r²SCAN+rVV10 single point of a slab in our DFT code, 3 runs (112 to 168 atoms): 45 to 164 s each on 16 vCPUs (AMD EPYC).", "r²SCAN+rVV10 relaxation of the film that starts from the table's slab in our DFT code (112 atoms): 1,038 s on 16 vCPUs (Intel Xeon).", "r²SCAN+rVV10 single point of the film that starts from the table's slab in our DFT code (112 atoms): 96 s on 16 vCPUs (Intel Xeon).", "HSE06 band edges of TaVO₅, at listed points and over the zone, in our DFT code (28 atoms): 33 s on 16 vCPUs (AMD EPYC).", "HSE06 band edges of AlP, at listed points and over the zone, in our DFT code (2 atoms): 7 s on 16 vCPUs (Intel Xeon)."]}